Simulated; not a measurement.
{"material": "amorphous Si₇₄La₂₆ oxynitride with 17% N", "family": "silicate, aluminate and oxynitride glasses", "design": {"Al": 0, "Mg": 0, "Sr": 0, "La": 26, "Y": 0, "Sc": 0, "Ta": 0, "Ti": 0, "nitrogen": 17}, "nominal_atomic_percent": {"Si": 27.17, "La": 9.55, "O": 52.52, "N": 10.76}, "method": "One small cell of this glass, which a learned potential quenched from the melt. r²SCAN in the DFT code relaxed the atoms without spin, in a cell whose volume the potential had set, and HSE06 was run on the result. A gap lies between a cell's highest filled and lowest empty levels at Γ, so tail and defect states count. The formation energy is from the elements' crystals and O₂ and N₂ molecules, with no correction. The quench is many orders of magnitude faster than any real melt's, and the glass has no hydrogen or pores, so a deposited film may be denser or lighter. This composition may crystallise, unmix or lose nitrogen when it is really melted.", "check_against_measurements": "None of these values has been checked against measurements.", "atoms_in_the_cell": {"La": 8, "N": 8, "O": 42, "Si": 21}, "shows_crystalline_order": false, "formation_energy_ev_per_atom": -2.844, "r2scan_gap_ev": 3.832, "hse06_gap_ev": 5.16, "relaxation": {"converged": true, "steps": 10, "energy_change_ev": -0.104, "largest_force_left_ev_per_angstrom": 0.036}, "structure_from_the_learned_potential": {"cubic_cell_side_angstrom": 10.422, "positions_angstrom": {"La": [[9.094, 5.679, 5.522], [3.96, 9.555, 1.032], [6.624, 1.928, 0.698], [2.128, 2.484, 8.905], [6.753, 6.22, 0.832], [3.636, 6.423, 8.975], [10.257, 5.108, 0.797], [6.699, 1.24, 7.14]], "N": [[7.025, 6.626, 6.323], [0.006, 9.239, 8.868], [2.038, 7.873, 4.83], [6.124, 3.583, 2.54], [3.361, 3.979, 2.554], [0.952, 6.142, 6.856], [4.302, 1.974, 6.584], [3.224, 4.476, 7.306]], "O": [[0.211, 0.877, 2.434], [1.892, 4.636, 4.817], [10.024, 6.985, 4.044], [4.646, 4.156, 4.905], [6.836, 7.886, 2.313], [4.305, 2.728, 0.227], [0.892, 3.319, 6.705], [9.447, 7.11, 0.131], [4.621, 7.667, 5.506], [2.402, 0.158, 9.465], [7.922, 3.871, 4.721], [5.94, 4.043, 7.135], [8.501, 10.384, 7.132], [10.017, 2.026, 4.746], [4.419, 1.795, 3.829], [2.261, 8.467, 7.59], [8.633, 2.572, 2.506], [8.391, 5.18, 2.466], [6.271, 10.419, 2.199], [0.744, 8.741, 2.499], [7.746, 8.594, 9.383], [5.169, 8.262, 9.893], [6.019, 0.249, 9.338], [1.552, 6.074, 2.641], [7.783, 2.312, 8.873], [2.34, 8.101, 10.159], [4.475, 5.478, 0.548], [0.649, 3.549, 2.78], [0.562, 0.788, 7.018], [8.263, 4.782, 7.849], [8.657, 9.702, 3.25], [9.341, 9.722, 0.774], [8.036, 4.292, 0.024], [10.392, 8.681, 6.294], [6.68, 9.051, 4.735], [10.221, 3.515, 9.321], [6.02, 8.993, 7.341], [2.098, 1.645, 4.999], [2.22, 4.328, 0.048], [3.748, 10.056, 5.223], [3.792, 8.586, 2.989], [5.998, 6.027, 8.807]], "Si": [[6.739, 5.452, 7.515], [1.934, 4.559, 3.229], [3.59, 8.556, 4.587], [8.626, 3.674, 9.051], [0.77, 1.912, 5.855], [9.985, 9.881, 7.318], [1.016, 7.459, 3.506], [6.245, 9.095, 8.986], [3.679, 1.239, 5.191], [9.94, 9.808, 2.276], [10.105, 2.23, 3.131], [1.791, 4.76, 6.448], [7.055, 9.267, 3.101], [7.686, 3.873, 3.135], [1.311, 7.728, 6.399], [9.275, 8.617, 9.987], [3.655, 4.101, 0.856], [4.482, 3.675, 6.467], [1.731, 9.139, 9.057], [6.158, 8.035, 5.945], [4.723, 3.384, 3.465]]}}, "structure_relaxed_by_dft": {"cubic_cell_side_angstrom": 10.422, "positions_angstrom": {"La": [[9.052, 5.699, 5.48], [3.967, 9.586, 1.025], [6.655, 1.889, 0.736], [2.069, 2.48, 8.889], [6.699, 6.182, 0.895], [3.657, 6.438, 8.96], [10.219, 5.129, 0.827], [6.663, 1.263, 7.18]], "N": [[6.991, 6.604, 6.321], [10.421, 9.268, 8.852], [2.042, 7.893, 4.82], [6.135, 3.601, 2.537], [3.37, 3.965, 2.55], [0.938, 6.144, 6.824], [4.298, 1.99, 6.562], [3.239, 4.515, 7.295]], "O": [[0.218, 0.878, 2.425], [1.922, 4.636, 4.804], [10.026, 6.996, 4.023], [4.676, 4.168, 4.904], [6.866, 7.881, 2.333], [4.292, 2.65, 0.259], [0.924, 3.318, 6.697], [9.503, 7.133, 0.098], [4.621, 7.663, 5.494], [2.385, 0.181, 9.432], [7.9, 3.83, 4.748], [5.938, 4.019, 7.159], [8.487, 10.395, 7.084], [10.03, 2.05, 4.734], [4.43, 1.804, 3.822], [2.243, 8.46, 7.591], [8.646, 2.58, 2.505], [8.393, 5.186, 2.517], [6.291, 0.001, 2.233], [0.746, 8.738, 2.485], [7.751, 8.611, 9.391], [5.173, 8.264, 9.919], [6.009, 0.234, 9.356], [1.565, 6.077, 2.631], [7.784, 2.305, 8.91], [2.337, 8.133, 10.16], [4.458, 5.4, 0.501], [0.659, 3.561, 2.771], [0.55, 0.809, 7.005], [8.25, 4.765, 7.848], [8.672, 9.712, 3.273], [9.334, 9.717, 0.788], [8.032, 4.312, 0.031], [10.38, 8.686, 6.284], [6.682, 9.044, 4.751], [10.203, 3.524, 9.322], [6.003, 8.967, 7.362], [2.093, 1.61, 4.972], [2.198, 4.249, 0.058], [3.779, 10.063, 5.209], [3.83, 8.603, 2.983], [6.015, 6.03, 8.825]], "Si": [[6.735, 5.442, 7.526], [1.953, 4.565, 3.222], [3.601, 8.564, 4.579], [8.607, 3.683, 9.062], [0.78, 1.919, 5.834], [9.964, 9.894, 7.294], [1.014, 7.461, 3.502], [6.247, 9.082, 9.0], [3.683, 1.245, 5.176], [9.939, 9.806, 2.285], [10.118, 2.241, 3.122], [1.802, 4.779, 6.432], [7.072, 9.259, 3.122], [7.69, 3.868, 3.167], [1.298, 7.733, 6.39], [9.276, 8.635, 9.981], [3.64, 4.038, 0.845], [4.485, 3.687, 6.462], [1.728, 9.154, 9.047], [6.157, 8.024, 5.953], [4.735, 3.397, 3.469]]}}, "run_times": ["a learned potential's quench at 7 K/ps in LAMMPS, 4 melts to a run, 4 runs (398 to 400 atoms): 3,943 to 4,114 s each on 4 vCPUs (AMD EPYC).", "a learned potential's quench of 6 small cells in LAMMPS (79 atoms): 288 s on 4 vCPUs (AMD EPYC).", "r²SCAN relaxation, 6 runs (79 atoms): 41 to 116 s each on 16 vCPUs (AMD EPYC).", "r²SCAN single point, 6 runs (79 atoms): 7 to 13 s each on 16 vCPUs (AMD EPYC, Intel Xeon).", "HSE06 single point, 6 runs (79 atoms): 14 to 27 s each on 16 vCPUs (AMD EPYC, Intel Xeon)."]}